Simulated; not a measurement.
{"material": "P6₃mc CdS(10-10) on P-1 Fe₃Al₂Si₃(001)", "family": "junctions of semiconductors and insulators", "design": {"substrate": "Fe3Al2Si3", "film": "CdS", "fit": 1}, "method": "One abrupt interface between two stoichiometric slabs in vacuum, at 0 K, with the film strained to the substrate. Indices are on the axes of each space group's standard setting. Each crystal was relaxed beforehand in r²SCAN+rVV10 in VASP. The learned potential PET-MAD ranked its faces and endings, and with D3 chose the arrangement, and but for magnetic metals and some other magnets set the film's thinning and inner displacements and each slab's far face, which DFT holds as they are. r²SCAN+rVV10 in our DFT code (PAW, 480 eV, dipole correction) relaxed up to 6 Å on each side of the interface, and the same atoms of each slab alone, for up to three pairs of endings. The values are those of the pair with the highest work of separation less the cost of its two cuts, which is the potential's less what the bare slabs gain in DFT. Band edges are those of the unstrained bulk crystals in HSE06, plus any spin–orbit shift from r²SCAN in VASP, lined up by the atoms' potentials in each slab's middle, and followed to the interface along any field there.", "check_against_measurements": {"summary": "The valence offsets were compared with published measurements on 103 pairs, whatever face was measured, and the conduction offsets on 40, many of them derived from measured gaps. They were 0.91 and 0.93 eV off (root mean square). Half of the valence offsets were within 0.38 eV, but 19 missed by over 1 eV, and the worst by 3.9 eV. Sorted afterwards, those with a face that is said to be made neutral by a partly filled plane, or with a warning of a field, did no better than predicting no change, and those with a gap of over 6 eV were about 1.2 eV off. The work and the dipole are unchecked. About a fifth of the library was added after this comparison: most of its magnets, ordered alloys and semimetals, every crystal of over 24 atoms, and those with Pr, Nd or a noble gas.", "properties": {"valence offset": {"bar": "missed, with a mean error in a change of 0.92 eV, against a bar of 0.35 and 1.76 for predicting no change", "least_change_taken_as_resolved": "0.95 eV"}, "conduction offset": {"bar": "missed, with a mean error in a change of 0.70 eV, against a bar of 0.35 and 1.42 for predicting no change", "least_change_taken_as_resolved": "0.95 eV"}}}, "warnings": ["Nothing tests how far the two crystals would react in time, or whether this interface could be grown. Other faces, endings or oxygen contents can give very different values."], "caution": "Some of these results are doubtful; see the notes after them.", "substrate": {"formula": "Fe3Al2Si3", "space_group": "P-1", "lattice_lengths_A": [4.556, 6.258, 7.379], "face": "(001)", "cells_in_the_ending": 1, "outer_planes_before_relaxing": "Al, Fe at 0.7 Å, Si at 1.1 Å, FeAl at 2.1 Å", "on_the_relaxed_bare_face": "each element's outermost atom lies at a depth of 0.0 Å for Al, 0.5 Å for Fe and 0.9 Å for Si", "hse06_gap_eV": 1.0, "r2scan_rvv10_gap_without_spin_orbit_coupling_eV": 0.41, "spin_orbit_coupling_included": false, "bare_ionisation_energy_eV": 4.72, "bare_electron_affinity_eV": 3.72}, "film": {"formula": "CdS", "space_group": "P6_3mc", "lattice_lengths_A": [4.149, 4.149, 6.761], "face": "(10-10)", "cells_in_the_ending": 1, "outer_planes_before_relaxing": "CdS, CdS at 1.2 Å", "on_the_relaxed_bare_face": "each element's outermost atom lies at a depth of 0.0 Å for S and 0.8 Å for Cd", "note": "The lattice lengths are the unstrained crystal's, and the bare levels the strained film's.", "hse06_gap_eV": 2.19, "r2scan_rvv10_gap_without_spin_orbit_coupling_eV": 1.59, "spin_orbit_coupling_included": true, "bare_ionisation_energy_eV": 6.76, "bare_electron_affinity_eV": 4.57}, "fit": "3 cells of CdS(10-10) on 3 of Fe₃Al₂Si₃(001), with [0001] along [110], in 84.1 Å² and 264 atoms; the film is strained by +4.3% and −4.2% in the plane and +0.2% along its normal", "values": {"valence_offset_eV": -1.83, "conduction_offset_eV": -0.64, "work_of_separation_J_per_m2": 1.41, "shortest_distance_across_A": 2.27, "interface_dipole_eV": 0.21, "alignment": "staggered (type II), with the lower conduction edge in CdS and the higher valence edge in Fe₃Al₂Si₃"}, "standard_errors": {"valence_offset_eV": 0.2, "conduction_offset_eV": 0.2, "interface_dipole_eV": 0.2}, "definitions": {"valence_offset_eV": "The film's valence edge less the substrate's.", "conduction_offset_eV": "The film's conduction edge less the substrate's.", "work_of_separation_J_per_m2": "The energy to part the interface into two relaxed slabs, with the film still strained.", "shortest_distance_across_A": "The shortest distance between an atom of the substrate and one of the film.", "interface_dipole_eV": "How far joining raises the film's levels against the substrate's, from where a common vacuum level puts them.", "standard_errors": "Rough allowances for tied endings, a field in a slab, charge in r²SCAN's bands or a semimetal's gap on the k-mesh. They aren't statistical, and leave out the method's own error."}, "search": ["the learned potential PET-MAD, with D3's dispersion, relaxed 32 placings, and has a work of separation of 1.59 J/m² for this one", "Fe₃Al₂Si₃ ends, before relaxing and in one cell of its face, in Al, Fe at 0.7 Å, Si at 1.1 Å, FeAl at 2.1 Å", "CdS ends, before relaxing and in one cell of its face, in CdS, CdS at 1.2 Å"], "other_endings": [], "bonding": "shortest distance across 2.27 Å (S–Al, the film's atom first); contacts within 1.17 times their covalent radii and 0.7 Å of both atoms' shortest: S–Al 3.6 per nm² at 2.27–2.55 Å, S–Fe 3.6 per nm² at 2.29–2.42 Å, S–Si 1.2 per nm² at 2.40 Å, Cd–Fe 5.9 per nm² at 2.58–2.94 Å, Cd–Al 4.8 per nm² at 2.76–3.00 Å, Cd–Si 2.4 per nm² at 2.85–2.96 Å", "structure": {"cell_A": [[3.4, 6.15, 0.0], [-10.267, 6.15, 0.0], [0.0, 0.0, 61.44]], "symbols": "Al Fe Si Fe Al Si Fe Si Si Fe Si Al Fe Si Fe Al Al Fe Si Fe Al Si Fe Si Si Fe Si Al Fe Si Fe Al Al Fe Si Fe Al Si Fe Si Si Fe Si Al Fe Si Fe Al Al Fe Si Fe Al Si Fe Si Si Fe Si Al Fe Si Fe Al Al Fe Si Fe Al Si Fe Si Si Fe Si Al Fe Si Fe Al Al Fe Si Fe Al Si Fe Si Si Fe Si Al Fe Si Fe Al Al Fe Si Fe Al Si Fe Si Si Fe Si Al Fe Si Fe Al Al Fe Si Fe Al Si Fe Si Si Fe Si Al Fe Si Fe Al Al Fe Si Fe Al Si Fe Si Si Fe Si Al Fe Si Fe Al Al Fe Si Fe Al Si Fe Si Si Fe Si Al Fe Si Fe Al Al Fe Si Fe Al Si Fe Si Si Fe Si Al Fe Si Fe Al Al Fe Si Fe Al Si Fe Si Si Fe Si Al Fe Si Fe Al Cd S Cd S Cd S Cd S Cd S Cd S Cd S Cd S Cd S Cd S Cd S Cd S Cd S Cd S Cd S Cd S Cd S Cd S Cd S Cd S Cd S Cd S Cd S Cd S Cd S Cd S Cd S Cd S Cd S Cd S Cd S Cd S Cd S Cd S Cd S Cd S", "substrate_atoms": 192, "positions_from_the_learned_potential_A": [[-5.11, 8.96, 6.71], [-2.84, 8.93, 7.2], [-6.36, 10.94, 7.53], [-7.4, 4.82, 8.27], [-1.92, 7.15, 8.4], [-4.09, 8.78, 9.07], [-6.38, 9.69, 9.55], [-8.63, 5.76, 9.81], [-6.36, 5.31, 10.31], [-5.17, 7.49, 10.67], [-2.86, 8.38, 11.15], [-5.21, 9.96, 11.62], [-3.0, 6.22, 11.9], [-5.22, 6.43, 12.71], [-4.01, 8.36, 13.09], [-6.54, 4.41, 13.14], [-1.73, 8.6, 13.81], [-5.41, 10.81, 13.86], [-3.05, 6.59, 14.25], [-5.27, 6.79, 15.06], [-4.2, 9.22, 15.33], [-6.54, 10.79, 15.84], [-7.65, 5.51, 16.29], [-1.93, 7.67, 16.66], [-4.21, 7.28, 17.09], [-3.05, 9.43, 17.46], [-5.31, 10.31, 17.91], [-6.5, 5.73, 18.42], [-5.43, 8.16, 18.69], [-3.09, 8.36, 19.51], [-6.44, 10.29, 19.89], [-4.41, 6.34, 19.94], [-4.16, 10.53, 20.61], [-2.13, 6.59, 20.66], [-5.48, 8.52, 21.04], [-3.14, 8.72, 21.85], [-6.63, 11.15, 22.12], [-3.26, 6.57, 22.64], [-5.52, 7.44, 23.09], [-4.36, 9.6, 23.45], [-2.08, 9.21, 23.89], [-5.48, 11.36, 24.26], [-6.58, 6.09, 24.71], [-4.37, 7.66, 25.22], [-3.3, 10.09, 25.49], [-5.52, 10.29, 26.3], [-7.71, 6.07, 26.68], [-2.29, 8.27, 26.74], [-5.43, 6.31, 27.41], [-4.56, 8.52, 27.46], [-6.75, 4.3, 27.84], [-5.57, 10.66, 28.65], [-3.36, 6.93, 28.92], [-5.73, 8.51, 29.38], [-3.39, 9.4, 29.88], [-5.63, 5.44, 30.22], [-7.89, 4.96, 30.75], [-2.18, 7.18, 31.02], [-4.54, 8.11, 31.44], [-5.5, 3.57, 32.01], [-9.14, 5.9, 32.26], [-6.86, 6.1, 33.05], [-5.81, 8.07, 33.38], [-3.48, 8.03, 33.69], [0.6, 2.81, 6.71], [-7.39, 8.93, 7.2], [-0.65, 4.8, 7.53], [1.71, 4.82, 8.27], [-6.48, 7.15, 8.4], [-8.64, 8.78, 9.07], [-0.67, 3.54, 9.55], [0.48, 5.76, 9.81], [2.76, 5.31, 10.31], [0.54, 1.34, 10.67], [-7.41, 8.38, 11.15], [0.5, 3.81, 11.62], [-7.56, 6.22, 11.9], [-9.77, 6.43, 12.71], [-8.56, 8.36, 13.09], [-7.69, 10.56, 13.14], [-6.28, 8.6, 13.81], [0.3, 4.66, 13.86], [-7.6, 6.59, 14.25], [-9.82, 6.79, 15.06], [1.51, 3.07, 15.33], [-0.83, 4.64, 15.84], [1.46, 5.51, 16.29], [-6.49, 7.67, 16.66], [-8.76, 7.28, 17.09], [-7.6, 9.43, 17.46], [0.4, 4.16, 17.91], [2.62, 5.73, 18.42], [0.28, 2.01, 18.69], [-7.65, 8.36, 19.51], [-0.73, 4.14, 19.89], [-8.97, 6.34, 19.94], [1.55, 4.38, 20.61], [-6.69, 6.59, 20.66], [0.23, 2.37, 21.04], [-7.7, 8.72, 21.85], [-0.92, 5.0, 22.12], [-7.82, 6.57, 22.64], [0.19, 1.29, 23.09], [1.35, 3.45, 23.45], [-6.64, 9.21, 23.89], [0.23, 5.21, 24.26], [2.53, 6.09, 24.71], [-8.93, 7.66, 25.22], [-7.86, 10.09, 25.49], [0.19, 4.14, 26.3], [1.4, 6.07, 26.68], [-6.84, 8.27, 26.74], [-9.99, 6.31, 27.41], [1.15, 2.37, 27.46], [2.36, 4.3, 27.84], [0.14, 4.5, 28.66], [-7.92, 6.91, 28.93], [0.01, 2.33, 29.42], [-7.97, 9.39, 29.9], [-6.76, 11.58, 30.23], [1.22, 5.0, 30.71], [-6.72, 7.21, 31.01], [-9.0, 8.05, 31.53], [-6.72, 9.74, 32.1], [0.01, 5.9, 32.32], [2.31, 5.81, 33.06], [-0.06, 1.73, 33.38], [-8.13, 8.23, 34.15], [-3.95, 2.81, 6.71], [-1.68, 2.78, 7.2], [-5.21, 4.8, 7.53], [-2.84, 4.82, 8.27], [-0.76, 1.0, 8.4], [-2.93, 2.63, 9.07], [-5.23, 3.54, 9.55], [-4.08, 5.76, 9.81], [-1.8, 5.31, 10.31], [-0.62, 7.49, 10.67], [-1.7, 2.23, 11.15], [-4.05, 3.81, 11.62], [1.55, 6.22, 11.9], [-0.66, 6.43, 12.71], [-2.85, 2.21, 13.09], [-1.98, 4.41, 13.14], [-0.57, 2.45, 13.81], [-4.26, 4.66, 13.86], [1.51, 6.59, 14.25], [-0.71, 6.79, 15.06], [-3.04, 3.07, 15.33], [-5.39, 4.64, 15.84], [-3.09, 5.51, 16.29], [-0.78, 1.52, 16.66], [0.35, 7.28, 17.09], [-1.89, 3.28, 17.46], [-4.15, 4.16, 17.91], [-1.94, 5.73, 18.42], [-0.87, 8.16, 18.69], [-1.94, 2.21, 19.51], [-5.28, 4.14, 19.89], [0.14, 6.34, 19.94], [-3.0, 4.38, 20.61], [2.42, 6.59, 20.66], [-0.92, 8.52, 21.04], [-1.99, 2.57, 21.85], [-5.47, 5.0, 22.12], [1.3, 6.57, 22.64], [-0.97, 7.44, 23.09], [-3.21, 3.45, 23.45], [-0.93, 3.06, 23.89], [-4.32, 5.21, 24.26], [-2.03, 6.09, 24.71], [0.19, 7.66, 25.22], [-2.15, 3.94, 25.49], [-4.37, 4.14, 26.3], [-3.16, 6.07, 26.68], [-1.13, 2.12, 26.74], [-0.88, 6.31, 27.41], [-3.4, 2.37, 27.46], [-2.2, 4.3, 27.84], [-4.41, 4.51, 28.66], [1.2, 6.93, 28.92], [-1.16, 8.5, 29.4], [-2.25, 3.25, 29.9], [-1.06, 5.41, 30.26], [-3.35, 5.01, 30.72], [-1.04, 1.02, 31.02], [0.06, 8.06, 31.47], [-0.9, 3.47, 32.01], [-4.6, 5.95, 32.28], [-2.18, 6.02, 33.04], [-1.21, 8.05, 33.38], [-2.32, 1.73, 33.83], [2.02, 4.92, 53.95], [0.93, 2.92, 54.73], [-8.02, 7.38, 53.44], [-5.84, 11.22, 53.3], [0.54, 6.33, 50.9], [-0.67, 4.08, 51.02], [0.58, 2.27, 49.75], [2.76, 6.17, 49.72], [2.28, 5.35, 47.37], [1.06, 3.1, 47.39], [-7.98, 7.4, 46.15], [-5.79, 11.3, 46.12], [0.57, 6.37, 43.77], [-0.65, 4.13, 43.79], [0.58, 2.27, 42.55], [2.76, 6.17, 42.52], [2.28, 5.35, 40.17], [1.06, 3.1, 40.19], [-8.0, 7.4, 38.97], [-5.78, 11.29, 38.85], [0.89, 6.53, 36.84], [-0.96, 4.91, 36.73], [-0.14, 4.03, 34.59], [-0.47, 0.33, 35.26], [-1.41, 6.97, 53.95], [-2.49, 4.97, 54.73], [-1.18, 3.28, 53.44], [1.0, 7.12, 53.3], [-2.88, 8.38, 50.9], [-4.09, 6.13, 51.02], [-2.84, 4.32, 49.75], [-0.66, 8.22, 49.72], [-1.14, 7.4, 47.37], [-2.36, 5.15, 47.39], [-1.13, 3.3, 46.15], [1.05, 7.2, 46.12], [-2.85, 8.42, 43.77], [-4.07, 6.18, 43.79], [-2.84, 4.32, 42.55], [-0.66, 8.22, 42.52], [-1.14, 7.4, 40.17], [-2.36, 5.15, 40.19], [-0.99, 3.49, 38.78], [1.19, 7.39, 39.12], [-2.81, 7.83, 36.68], [-4.32, 5.8, 36.67], [-4.17, 4.55, 34.42], [-0.49, 8.39, 35.52], [-4.83, 9.02, 53.95], [-5.91, 7.02, 54.73], [-4.6, 5.33, 53.44], [-2.42, 9.17, 53.3], [-6.31, 10.43, 50.9], [-7.51, 8.18, 51.02], [-6.27, 6.37, 49.75], [-4.08, 10.27, 49.72], [-4.57, 9.45, 47.37], [-5.78, 7.2, 47.39], [-4.56, 5.35, 46.15], [-2.37, 9.25, 46.12], [-6.28, 10.47, 43.77], [-7.49, 8.22, 43.79], [-6.27, 6.37, 42.55], [-4.08, 10.27, 42.52], [-4.57, 9.45, 40.17], [-5.78, 7.2, 40.19], [-4.61, 5.19, 39.11], [-2.44, 9.11, 38.83], [-6.44, 10.54, 36.55], [-8.07, 8.54, 36.61], [-6.23, 6.99, 35.8], [-4.71, 9.25, 35.15]], "relaxed_positions_A": [[-5.11, 8.96, 6.71], [-2.84, 8.93, 7.2], [-6.36, 10.94, 7.53], [-7.4, 4.82, 8.27], [-1.92, 7.15, 8.4], [-4.09, 8.78, 9.07], [-6.38, 9.69, 9.55], [-8.63, 5.76, 9.81], [-6.36, 5.31, 10.31], [-5.17, 7.49, 10.67], [-2.86, 8.38, 11.15], [-5.21, 9.96, 11.62], [-3.0, 6.22, 11.9], [-5.22, 6.43, 12.71], [-4.01, 8.36, 13.09], [-6.54, 4.41, 13.14], [-1.73, 8.6, 13.81], [-5.41, 10.81, 13.86], [-3.05, 6.59, 14.25], [-5.27, 6.79, 15.06], [-4.2, 9.22, 15.33], [-6.54, 10.79, 15.84], [-7.65, 5.51, 16.29], [-1.93, 7.67, 16.66], [-4.21, 7.28, 17.09], [-3.05, 9.43, 17.46], [-5.31, 10.31, 17.91], [-6.5, 5.73, 18.42], [-5.43, 8.16, 18.69], [-3.09, 8.36, 19.51], [-6.44, 10.29, 19.89], [-4.41, 6.34, 19.94], [-4.16, 10.53, 20.61], [-2.13, 6.59, 20.66], [-5.48, 8.52, 21.04], [-3.14, 8.72, 21.85], [-6.63, 11.15, 22.12], [-3.26, 6.57, 22.64], [-5.52, 7.44, 23.09], [-4.36, 9.6, 23.45], [-2.08, 9.21, 23.89], [-5.48, 11.36, 24.26], [-6.58, 6.09, 24.71], [-4.37, 7.66, 25.22], [-3.3, 10.09, 25.49], [-5.52, 10.29, 26.3], [-7.71, 6.07, 26.68], [-2.29, 8.27, 26.74], [-5.43, 6.31, 27.41], [-4.56, 8.52, 27.46], [-6.75, 4.3, 27.84], [-5.57, 10.66, 28.64], [-3.36, 6.93, 28.92], [-5.72, 8.51, 29.4], [-3.38, 9.39, 29.87], [-5.65, 5.41, 30.23], [-7.9, 4.94, 30.75], [-2.18, 7.15, 31.03], [-4.54, 8.08, 31.46], [-5.54, 3.54, 32.01], [-9.14, 5.89, 32.26], [-6.9, 6.09, 33.07], [-5.79, 8.05, 33.42], [-3.49, 8.02, 33.71], [0.6, 2.81, 6.71], [-7.39, 8.93, 7.2], [-0.65, 4.8, 7.53], [1.71, 4.82, 8.27], [-6.48, 7.15, 8.4], [-8.64, 8.78, 9.07], [-0.67, 3.54, 9.55], [0.48, 5.76, 9.81], [2.76, 5.31, 10.31], [0.54, 1.34, 10.67], [-7.41, 8.38, 11.15], [0.5, 3.81, 11.62], [-7.56, 6.22, 11.9], [-9.77, 6.43, 12.71], [-8.56, 8.36, 13.09], [-7.69, 10.56, 13.14], [-6.28, 8.6, 13.81], [0.3, 4.66, 13.86], [-7.6, 6.59, 14.25], [-9.82, 6.79, 15.06], [1.51, 3.07, 15.33], [-0.83, 4.64, 15.84], [1.46, 5.51, 16.29], [-6.49, 7.67, 16.66], [-8.76, 7.28, 17.09], [-7.6, 9.43, 17.46], [0.4, 4.16, 17.91], [2.62, 5.73, 18.42], [0.28, 2.01, 18.69], [-7.65, 8.36, 19.51], [-0.73, 4.14, 19.89], [-8.97, 6.34, 19.94], [1.55, 4.38, 20.61], [-6.69, 6.59, 20.66], [0.23, 2.37, 21.04], [-7.7, 8.72, 21.85], [-0.92, 5.0, 22.12], [-7.82, 6.57, 22.64], [0.19, 1.29, 23.09], [1.35, 3.45, 23.45], [-6.64, 9.21, 23.89], [0.23, 5.21, 24.26], [2.53, 6.09, 24.71], [-8.93, 7.66, 25.22], [-7.86, 10.09, 25.49], [0.19, 4.14, 26.3], [1.4, 6.07, 26.68], [-6.84, 8.27, 26.74], [-9.99, 6.31, 27.41], [1.15, 2.37, 27.46], [2.36, 4.3, 27.84], [0.14, 4.5, 28.66], [-7.91, 6.91, 28.93], [0.03, 2.34, 29.43], [-7.96, 9.37, 29.9], [-6.77, 11.54, 30.24], [1.22, 4.99, 30.72], [-6.71, 7.19, 31.02], [-9.02, 8.02, 31.52], [-6.75, 9.7, 32.13], [-0.0, 5.89, 32.33], [2.31, 5.79, 33.06], [-0.07, 1.69, 33.4], [-8.15, 8.18, 34.15], [-3.95, 2.81, 6.71], [-1.68, 2.78, 7.2], [-5.21, 4.8, 7.53], [-2.84, 4.82, 8.27], [-0.76, 1.0, 8.4], [-2.93, 2.63, 9.07], [-5.23, 3.54, 9.55], [-4.08, 5.76, 9.81], [-1.8, 5.31, 10.31], [-0.62, 7.49, 10.67], [-1.7, 2.23, 11.15], [-4.05, 3.81, 11.62], [1.55, 6.22, 11.9], [-0.66, 6.43, 12.71], [-2.85, 2.21, 13.09], [-1.98, 4.41, 13.14], [-0.57, 2.45, 13.81], [-4.26, 4.66, 13.86], [1.51, 6.59, 14.25], [-0.71, 6.79, 15.06], [-3.04, 3.07, 15.33], [-5.39, 4.64, 15.84], [-3.09, 5.51, 16.29], [-0.78, 1.52, 16.66], [0.35, 7.28, 17.09], [-1.89, 3.28, 17.46], [-4.15, 4.16, 17.91], [-1.94, 5.73, 18.42], [-0.87, 8.16, 18.69], [-1.94, 2.21, 19.51], [-5.28, 4.14, 19.89], [0.14, 6.34, 19.94], [-3.0, 4.38, 20.61], [2.42, 6.59, 20.66], [-0.92, 8.52, 21.04], [-1.99, 2.57, 21.85], [-5.47, 5.0, 22.12], [1.3, 6.57, 22.64], [-0.97, 7.44, 23.09], [-3.21, 3.45, 23.45], [-0.93, 3.06, 23.89], [-4.32, 5.21, 24.26], [-2.03, 6.09, 24.71], [0.19, 7.66, 25.22], [-2.15, 3.94, 25.49], [-4.37, 4.14, 26.3], [-3.16, 6.07, 26.68], [-1.13, 2.12, 26.74], [-0.88, 6.31, 27.41], [-3.4, 2.37, 27.46], [-2.2, 4.3, 27.84], [-4.41, 4.51, 28.65], [1.2, 6.91, 28.92], [-1.15, 8.5, 29.41], [-2.25, 3.22, 29.9], [-1.08, 5.37, 30.27], [-3.36, 5.0, 30.71], [-1.03, 1.0, 31.02], [0.06, 8.03, 31.47], [-0.96, 3.43, 32.04], [-4.6, 5.91, 32.3], [-2.2, 6.01, 33.03], [-1.21, 8.04, 33.39], [-2.34, 1.67, 33.84], [2.02, 4.91, 54.0], [0.93, 2.91, 54.78], [-8.02, 7.37, 53.49], [-5.84, 11.21, 53.35], [0.54, 6.32, 50.95], [-0.67, 4.07, 51.08], [0.58, 2.27, 49.8], [2.76, 6.17, 49.78], [2.28, 5.34, 47.42], [1.06, 3.09, 47.44], [-7.98, 7.39, 46.2], [-5.79, 11.29, 46.18], [0.57, 6.36, 43.82], [-0.65, 4.12, 43.84], [0.58, 2.27, 42.6], [2.76, 6.17, 42.58], [2.28, 5.34, 40.22], [1.06, 3.09, 40.24], [-8.0, 7.4, 38.99], [-5.78, 11.29, 38.92], [0.87, 6.49, 36.87], [-0.99, 4.86, 36.74], [-0.09, 4.0, 34.59], [-0.5, 0.26, 35.3], [-1.41, 6.96, 54.0], [-2.49, 4.96, 54.78], [-1.18, 3.27, 53.49], [1.0, 7.11, 53.35], [-2.89, 8.37, 50.95], [-4.09, 6.12, 51.08], [-2.85, 4.32, 49.8], [-0.66, 8.22, 49.78], [-1.14, 7.39, 47.42], [-2.36, 5.14, 47.44], [-1.13, 3.29, 46.2], [1.05, 7.19, 46.18], [-2.86, 8.41, 43.82], [-4.07, 6.17, 43.84], [-2.85, 4.32, 42.6], [-0.66, 8.22, 42.58], [-1.14, 7.39, 40.22], [-2.36, 5.14, 40.24], [-1.0, 3.47, 38.81], [1.18, 7.37, 39.16], [-2.8, 7.8, 36.75], [-4.32, 5.77, 36.72], [-4.19, 4.51, 34.42], [-0.52, 8.36, 35.55], [-4.83, 9.01, 54.0], [-5.91, 7.01, 54.78], [-4.6, 5.32, 53.49], [-2.42, 9.16, 53.35], [-6.31, 10.42, 50.95], [-7.51, 8.17, 51.08], [-6.27, 6.37, 49.8], [-4.08, 10.27, 49.78], [-4.57, 9.44, 47.42], [-5.78, 7.19, 47.44], [-4.56, 5.34, 46.2], [-2.37, 9.24, 46.18], [-6.28, 10.46, 43.82], [-7.49, 8.22, 43.84], [-6.27, 6.37, 42.6], [-4.08, 10.27, 42.58], [-4.57, 9.44, 40.22], [-5.78, 7.19, 40.24], [-4.61, 5.19, 39.15], [-2.44, 9.11, 38.91], [-6.42, 10.52, 36.59], [-8.09, 8.55, 36.67], [-6.25, 6.97, 35.82], [-4.69, 9.18, 35.26]], "largest_force_eV_per_A": 0.023}, "notes_on_the_results": {"warnings": ["Alone, the slab of Fe₃Al₂Si₃ has states deep in its gap, as a face that isn't fully reconstructed does. Its bare levels, the dipole and the work may therefore be far from a real surface's, and so may the line-up where the crystals hardly bond.", "In r²SCAN's narrower gaps the two crystals' bands overlap, so charge that passes between them may make the offsets too small.", "The joined cell has rearranged, moving an atom of Cd in CdS by 2.0 Å, and another search could end elsewhere.", "The crystals have begun to react or mix, and the values include that. These atoms have lost at least half of their shortest bonds to their own crystal, and are bonded to the other: 1 Cd of CdS (from S to Fe)."]}, "run_times": ["structure search with the learned potential PET-MAD and D3 (264 atoms): 551 s on 16 vCPUs (AMD EPYC).", "r²SCAN+rVV10 potentials and edges of a bulk crystal in our DFT code, 2 runs (4 to 16 atoms): 5 to 7 s each on 16 vCPUs (AMD EPYC, Intel Xeon).", "HSE06 band edges of a bulk crystal in our DFT code, 2 runs (4 to 16 atoms): 9 to 23 s each on 16 vCPUs (AMD EPYC, Intel Xeon).", "r²SCAN+rVV10 relaxation of a slab in our DFT code, 3 runs (72 to 264 atoms): 50 to 720 s each on 16 vCPUs (AMD EPYC, Intel Xeon).", "r²SCAN+rVV10 single point of a slab in our DFT code, 3 runs (72 to 264 atoms): 75 to 868 s each on 16 vCPUs (AMD EPYC, Intel Xeon)."]}